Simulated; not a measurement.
{"property": "ideal tensile strength", "host": "InP", "host_structure": "zinc-blende", "load": "tension along [1 1 1]", "guest": "Cd on 1 of 8 In sites", "cell": "In7CdP8", "series": ["The ideal strength of zinc-blende InP in tension along [1 1 1], with a guest on 1 of 8 In sites", "The ideal strength of zinc-blende InP in tension along [1 1 1], by its share of Cd on In sites"], "definition": "The crystal is stretched along [1 1 1], which is z, with its atoms and the other five stresses relaxed. The x axis is along [1 -1 0]. The guests form an ordered, neutral superlattice, whether or not so much would dissolve. Its planes of guests can set the peak, so a random solution's strength may be quite different. The ideal strength is the first peak of the true stress against the engineering strain, along a path that keeps the cell's periodicity and the symmetry that the load leaves. It is an upper bound for a crystal with no defects, and real ones usually fail far below it.", "method": "r²SCAN, PBEsol and RPBE each relaxed the crystal and followed its own path, in VASP 6.6.1 (a patched build), in a cell of 16 atoms with 216 k-points and Gaussian smearing of 0.1 eV. All values are from plane waves to 600 eV and the PAW datasets In_d_GW, Cd_GW and P_h. Stresses were corrected for the basis's Pulay stress. An optimiser of ours relaxed whatever the load's symmetry leaves free, until what was left should change the stress by about 1% or 0.02 GPa, though a point, even the peak, can be some 6% high where the crystal is about to give way. The highest point was then nudged, within that symmetry, and relaxed again more tightly. A fall of under 2% or 0.1 GPa isn't counted as a peak. The peak is the highest calculated point, so its strain can be off by half a step, and its stress can be about 2% low. HSE06 is a single point at r²SCAN's peak, on 8 k-points. Its stress is the slope of its energy along that path, with r²SCAN's change to the finer mesh added, so it only estimates its own peak. The runs had no spin, and at the highest stress a start from parallel moments found no lower state. With no load, the cell was also relaxed from a shake, which found nothing over 0.015 eV lower. It was then relaxed with each unlike bond of the guest pulled open by 1 Å, which found nothing over 0.01 eV lower. The pure host's path, on its own usual k-mesh, was tested near its highest stress, and further back if it was unstable there. The test took the phonons by finite displacements (Phonopy), at the 16 wavevectors of a supercell of 32 atoms with 54 k-points, and long waves in every direction from the elastic constants under that stress. It misses instabilities at other wavevectors, and any that has healed by that strain. Wavevectors are in the conventional cell's reciprocal vectors. Gaps are those on the k-mesh. There is no spin–orbit coupling, zero-point motion or temperature.", "known_errors": "Values of this sort haven't been checked against measurements. In a sample of cases, a finer k-mesh with less smearing moved most peaks by under 1%, but several metals' by up to 7%. Where a curve pauses, the mesh can also decide whether that pause counts as the first peak, and so change the value severalfold. Single points in a second code, our DFT code, on the same structures gave most peak stresses within 2%, and all over 1 GPa within 6%. Where PBEsol's peak was estimated in the same way as HSE06's, as a test, it missed that functional's own by 1% at the median, but by over 10% in a few cases. With free carriers the first slope is less certain than the peak. On the finer mesh with less smearing it rose by 6% with B in Si, though it didn't move with Si in AlN.", "doubts": ["Some of these results are doubtful; see the notes after them."], "peak_stress_GPa": {"r2SCAN": 12.6, "PBEsol": 12.6, "RPBE": 9.27, "HSE06": 12.7}, "agreement": "The methods span 3.43 GPa, or 29% of their mean size.", "strain_at_the_peak_percent": {"r2SCAN": 17.5, "PBEsol": 17.5, "RPBE": 15.0}, "how_the_path_ends": {"r2SCAN, PBEsol and RPBE": "The stress passes through a smooth peak."}, "earlier_instability": "Whether a distortion that the path forbids sets in earlier wasn't tested. In r²SCAN, in the pure host, no tested phonon or long wave is clearly unstable at a strain of 15.0%, where the stress is 99% of its highest.", "pure_host_peak_stress_on_the_same_k_points_GPa": {"r2SCAN": 12.6, "PBEsol": 12.5, "RPBE": 9.3}, "change_from_the_pure_host_percent": {"r2SCAN": 0.2, "PBEsol": 0.7, "RPBE": -0.3}, "agreement_on_the_change": "Every method is within 2 percentage points of zero.", "unstrained_crystal": {"space_group": "F-43m (216)", "conventional_cell_to_which_the_indices_refer_as_a_mean_over_the_supercell": {"r2SCAN": {"a_ang": 5.9}, "PBEsol": {"a_ang": 5.868}, "RPBE": {"a_ang": 6.013}}, "volume_that_the_guest_adds_good_to_about_1_r2SCAN_ang3": -1.4, "structure_r2SCAN": {"cell_ang": [[-4.172, -2.409, 6.812], [4.172, -2.409, 6.812], [0.0, 4.817, 6.812]], "atoms_ang": ["P 0.000 0.000 2.546", "In 0.000 2.388 3.421", "P 0.000 2.417 5.964", "In 2.068 -1.194 3.421", "P 2.093 -1.209 5.964", "In 2.068 1.194 6.798", "P 2.091 1.207 9.365", "In -2.068 -1.194 3.421", "P -2.093 -1.209 5.964", "In -2.068 1.194 6.798", "P -2.091 1.207 9.365", "In 0.000 -2.388 6.798", "P 0.000 -2.414 9.365", "In 0.000 0.000 10.219", "P 0.000 0.000 12.779", "Cd 0.000 0.000 0.000"]}}, "path_r2SCAN": {"columns": ["strain_percent", "stress_GPa", "energy_meV_per_atom", "volume_change_percent", "strain_along_x_percent", "strain_along_y_percent", "the_In–P_bond_that_stretches_most_ang", "gap_eV"], "rows": ["0.0 | 0.0 | 0.0 | 0.0 | 0.0 | 0.0 | 2.567 | 0.0", "1.0 | 0.87 | 0.7 | 0.4 | -0.3 | -0.3 | 2.576 | 0.0", "2.5 | 2.2 | 4.4 | 1.1 | -0.7 | -0.7 | 2.592 | 0.0", "5.0 | 4.51 | 17.6 | 2.3 | -1.3 | -1.3 | 2.625 | 0.0", "7.5 | 6.83 | 39.7 | 3.6 | -1.8 | -1.8 | 2.666 | 0.0", "10.0 | 9.04 | 70.4 | 5.2 | -2.2 | -2.2 | 2.719 | 0.0", "12.5 | 10.9 | 108.5 | 7.0 | -2.5 | -2.5 | 2.785 | 0.0", "15.0 | 12.2 | 152.5 | 8.9 | -2.7 | -2.7 | 2.869 | 0.0", "17.5 | 12.6 | 199.8 | 11.2 | -2.7 | -2.7 | 3.001 | 0.0", "18.8 | 12.6 | 223.8 | 12.4 | -2.7 | -2.7 | 3.059 | 0.0", "20.0 | 8.65 | 244.4 | 14.3 | -2.4 | -2.4 | 3.624 | 0.0"]}, "path_PBEsol_strain_percent_and_stress_GPa": "0.0 -0.01; 1.0 0.83; 2.5 2.1; 5.0 4.29; 7.5 6.52; 10.0 8.68; 12.5 10.5; 15.0 11.9; 17.5 12.6; 18.8 12.6", "path_RPBE_strain_percent_and_stress_GPa": "0.0 0.0; 1.0 0.78; 2.5 1.94; 5.0 3.88; 7.5 5.73; 10.0 7.38; 12.5 8.64; 15.0 9.27; 17.5 9.08", "at_the_highest_stress_r2SCAN": {"space_group": "R3m (160)", "stresses_xx_yy_zz_yz_xz_xy_GPa_tension_positive": [0.0, 0.0, 12.6, 0.0, 0.0, 0.0], "bonds_in_the_cell_with_their_lengths_unstrained_and_here_ang": ["3 In–P: 2.57 to 3.00", "1 In–P: 2.56 to 2.96", "3 In–P: 2.54 to 2.84", "1 Cd–P: 2.55 to 2.80", "3 Cd–P: 2.55 to 2.64", "6 In–P: 2.54 to 2.58", "3 In–P: 2.54 to 2.57", "6 In–P: 2.57 to 2.59", "3 In–P: 2.56 to 2.57", "3 In–P: 2.57 to 2.58"], "structure": {"cell_ang": [[-4.058, -2.343, 8.005], [4.058, -2.343, 8.005], [0.0, 4.686, 8.005]], "atoms_ang": ["P 0.000 0.000 3.035", "In 0.000 2.340 4.097", "P 0.000 2.395 6.938", "In 2.026 -1.170 4.097", "P 2.074 -1.197 6.938", "In 2.016 1.164 7.965", "P 2.049 1.183 10.966", "In -2.026 -1.170 4.097", "P -2.074 -1.197 6.938", "In -2.016 1.164 7.965", "P -2.049 1.183 10.966", "In 0.000 -2.328 7.965", "P 0.000 -2.366 10.966", "In 0.000 0.000 11.971", "P 0.000 0.000 14.928", "Cd 0.000 0.000 0.236"]}}, "gaps_there_on_HSE06's_mesh_eV": {"HSE06": 0.0, "r2SCAN": 0.0}, "notes_on_the_results": {"doubts": ["HSE06's estimate is rough, since on its coarser k-mesh the same estimate of r²SCAN's own stress is 6% off."]}, "run_times": ["r²SCAN relaxation of the crystal, in VASP, 2 runs (2 atoms): 41 to 186 s each on 16 vCPUs (AMD EPYC, Intel Xeon).", "r²SCAN relaxations of the crystal with its guest, in VASP (16 atoms): 1,262 s on 32 vCPUs (AMD EPYC).", "r²SCAN relaxation of the crystal, in VASP (16 atoms): 5,319 s on 32 vCPUs (AMD EPYC).", "r²SCAN relaxations along the path, in VASP, 4 runs (16 atoms): 1,380 to 2,025 s each on 32 vCPUs (AMD EPYC, Intel Xeon).", "r²SCAN relaxations along the path, in VASP, 3 runs (2 atoms): 285 to 1,299 s each on 16 vCPUs (AMD EPYC).", "r²SCAN phonons and stiffness of the unstrained crystal, in VASP (32 atoms): 2,566 s on 32 vCPUs (AMD EPYC).", "r²SCAN phonons and stiffness of the strained crystal, in VASP (32 atoms): 4,723 s on 32 vCPUs (AMD EPYC).", "r²SCAN single point at the peak, and a trial of moments, in VASP (16 atoms): 704 s on 32 vCPUs (AMD EPYC).", "HSE06 single point at the peak, in VASP (16 atoms): 1,356 s on 32 vCPUs (Intel Xeon).", "r²SCAN single point at the peak, in VASP (16 atoms): 93 s on 32 vCPUs (AMD EPYC).", "PBEsol relaxation of the crystal, in VASP (16 atoms): 204 s on 32 vCPUs (AMD EPYC).", "PBEsol relaxations along the path, in VASP, 3 runs (16 atoms): 373 to 1,355 s each on 32 vCPUs (AMD EPYC, Intel Xeon).", "PBEsol relaxation of the crystal, in VASP (2 atoms): 33 s on 16 vCPUs (AMD EPYC).", "PBEsol relaxations along the path, in VASP (2 atoms): 421 s on 16 vCPUs (AMD EPYC).", "RPBE relaxation of the crystal, in VASP (16 atoms): 245 s on 32 vCPUs (AMD EPYC).", "RPBE relaxations along the path, in VASP, 2 runs (16 atoms): 748 to 1,459 s each on 32 vCPUs (AMD EPYC).", "RPBE relaxation of the crystal, in VASP (2 atoms): 25 s on 16 vCPUs (Intel Xeon).", "RPBE relaxations along the path, in VASP (2 atoms): 306 s on 16 vCPUs (AMD EPYC)."]}